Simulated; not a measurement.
{"film": "amorphous Ga–Zn oxide (Ga:Zn = 1:1)", "defect": "an oxygen vacancy", "series": "Oxygen vacancies in amorphous Ga–Zn oxide (Ga:Zn = 1:1), from site to site", "method": "Plane-wave PAW DFT in our DFT code, at the one k-point (¼, ¼, ¼) and at the film's own fixed lattice. r²SCAN found the structures, with the middle of a smooth cutoff at 330 eV in the searches and then at 540 eV. HSE06, DD-PBE0 and HISS are single points at those structures, at 510 eV. DD-PBE0 has 1/ε∞ = 0.306 of exact exchange, by the film's calculated ε∞, and HISS is a double range-separated hybrid. An even number of electrons was relaxed without spin, and then tested for a lower magnetic state in r²SCAN, but in the hybrids only at saddles with a narrow gap. \"HSE06, relaxed\" is no single point, but has each structure converged again in HSE06. At each charge DFT relaxed starting structures about the site, and for a full shell that stayed there a learned potential proposed more. The lowest form at the site was taken, which needn't be the lowest in the cell. Where hops were searched, it then settled, step by step, into any lower minimum that it reaches with its electrons kept, either over less than 0.2 eV or, if that minimum is no hop away, by a way no higher than its lowest hop. Values are for the settled form unless they say otherwise. A vacancy lies at that O site of the perfect film which is left over when all O are matched to those by the least movement, so it can move while trapped electrons stay on some of the same metals. An ionised one often settles at another site, and its main level then includes that move. Annealing, which wasn't done, would let an ionised one find lower sites and the glass close up further about it, and so raise its levels. A hop moves an O or H by over 1.5 Å to another site, or changes what an H is bonded to. It keeps any trapped electrons at every minimum and saddle on its way, and in r²SCAN has a barrier back of at least 0.15 eV. Its barrier is r²SCAN's highest saddle over the start, with no zero-point energy or correction for images. Where it has several, those within 0.1 eV of that one were tested too, and some lower ones, as where its prefactor is large. Its rate adds the waiting time over any of them that lengthens the wait by a quarter or more in some method. An untested one may still be the slowest. A rate is along that one way, and counts no time in any minimum but the start. A hop's end may fall further. A single hop may be undone, so these aren't the activation energies of diffusion. Climbing-image nudged elastic bands (NEBs) ran towards the likeliest neighbouring minima. A saddle was sought at each hump, and any that converged was relaxed down both sides, until saddles, or NEBs with no hump, joined the two ends, or a few rounds had run. The lowest hops found are given, with each sort of end in turn. Rates are from harmonic transition-state theory with quantum modes and no thermal expansion, times Skodje and Truhlar's tunnelling factor for a parabolic barrier. A prefactor is one saddle's rate divided by exp(−barrier/kT), so it includes the zero-point energy, which the barrier leaves out. Every method's rate has r²SCAN's prefactor, in which any other mode within 15 cm⁻¹ of zero counts as 15. The modes are the whole cell's, at the lower cutoff. Structures and charges are r²SCAN's. In, Ga and Zn count as bonded to O within 2.65, 2.35 and 2.5 Å, and to H within 2.45, 2.2 and 2.25. A bond to O is broken or made if it passes that by 0.15 Å on both sides. Coordinates are in Å from the O, the vacant site, the H or the middle of two H.", "film's_making": "The film is modelled by 8 cubic, periodic and stoichiometric cells of 162 atoms, with no surface and no hydrogen of their own. A learned potential cooled each from a melt, at 10 K/ps from 1,900 to 700 K, at no pressure. r²SCAN relaxed the cells to zero pressure, though a cube keeps a shear stress of about 1 GPa, and aged them: it put a vacancy (neutral, and +2) or a proton at each O, or a hydride beside each metal atom, relaxed, undid that and relaxed again, and kept any form that was over 0.04 eV lower with no O–O or metal–metal bond. A wider search can still find lower ones. A sputtered or ALD film isn't made so, and its structure may differ.", "known_errors": "At 34 sites r²SCAN's search was repeated with twice the effort and another seed. Of their 50 lowest barriers, 37 stayed within 0.05 eV. The rest moved by a median of 24%, and three several-fold, mostly as the defect began in another form. At the full cutoff and with opposite finite differences, 12 hops' r²SCAN prefactors moved by 0.08 of a decade (root mean square; 20%), but the harmonic approximation itself wasn't tested. Converged again in cells eight times as large, in r²SCAN at the lower cutoff, 61 barriers moved by 0.10 eV (root mean square; 12% of their mean), and most where the defect rearranges the film widely. Nine more had saddles whose filled level lay over r²SCAN's conduction edge or within 0.3 eV of it, and at least four of those ionised. Even with their electrons kept at the defect, the nine fell by 25% on average (17% in HSE06 at those structures), and two by over 75%. At the same structures, 31 r²SCAN barriers differed in VASP by 0.05 eV (root mean square; 6%). Against the RPA at the same structures, 36 barriers of defects with H were on average 12% lower in r²SCAN, and 7 to 8% in HSE06 and DD-PBE0, while HISS's scattered by 12%. For 24 of bare vacancies, the root mean square difference was 5% in HSE06 and DD-PBE0, 10% in r²SCAN and 14% in HISS. ", "lab_check": "We found no measured barrier or rate that is known to be this defect's, so these values are unchecked. Models of films' anneals and transistors' drift that were built on like calculations have missed their tests against measurements.", "cell": {"atoms": "Ga36 Zn36 O90", "side_Å": 12.66, "film's_density_g/cm³": 5.17}, "site": "cell 6, site 135 (GaZn3), an O that was chosen at random, apart from its cell's others", "charges": [{"charge": "+2", "start": {"vacant_O_site_in_the_perfect_film": {"its_metals_(and_how_many_O_each_has)": "Ga at 1.90 Å (5 O), Zn at 1.95 Å (4 O), Zn at 1.95 Å (4 O), Zn at 1.98 Å (4 O)", "Bader_charge_e": -1.29, "electron's_potential_energy_over_the_mean_at_O_eV": -0.21}}, "search": "13 relaxations at neighbouring places, 14 NEBs and 15 saddles", "hops": [{"hop": "the vacancy moves", "saddles_on_the_way": 1, "film's_change": {"furthest_move": "O by 2.34 Å", "move_over_0.5_Å": "2 O, 1 Zn and 2 Ga", "bonds_broken": "1 Ga–O and 3 Zn–O", "bonds_made": "1 Ga–O and 4 Zn–O"}, "saddle": {"its_unstable_mode_moves_most": "O", "moving_O's_metals": "Ga at 1.85 Å (4 O), Zn at 2.08 Å (4 O), Zn at 2.18 Å (4 O)", "atoms_within_3.5_Å_of_the_moving_O_xyz": "O 0.00 0.00 0.00; Ga -0.59 -0.56 1.66; Zn 0.15 -1.37 -1.56; Zn -0.53 2.01 -0.65; Ga 2.10 0.62 1.14; O 1.06 -0.38 2.47; O -1.85 0.64 2.19; O -2.12 1.45 -1.51; Zn -2.79 -0.32 -0.99; O 1.89 -0.96 -2.11; O -1.68 -1.06 -2.36; O 2.83 -1.03 0.73; O -1.04 -2.27 2.22; O 0.97 3.14 -0.85", "imaginary_wavenumber_cm⁻¹": 109}, "end": {"metals_about_the_emptied_site": "Ga2Zn"}, "end_over_the_start_eV": {"r²SCAN": -1.73, "HSE06": -1.79, "DD-PBE0": -1.83, "HISS": -1.9, "HSE06, relaxed": -1.78}, "barrier_eV": {"r²SCAN": 0.21, "HSE06": 0.24, "DD-PBE0": 0.26, "HISS": 0.29, "HSE06, relaxed": 0.25}, "barrier's_range_across_methods": {"eV": 0.08, "percent_of_their_mean": 32}, "zero-point_change_eV": -0.03, "rates": {"100 °C": {"prefactor_THz": 13.0, "log10_of_the_rate_per_second": {"r²SCAN": 10.2, "HSE06": 9.9, "DD-PBE0": 9.6, "HISS": 9.2, "HSE06, relaxed": 9.8}, "range_in_decades": 1.1}, "250 °C": {"prefactor_THz": 12.0, "log10_of_the_rate_per_second": {"r²SCAN": 11.0, "HSE06": 10.8, "DD-PBE0": 10.6, "HISS": 10.3, "HSE06, relaxed": 10.7}, "range_in_decades": 0.8}, "400 °C": {"prefactor_THz": 12.0, "log10_of_the_rate_per_second": {"r²SCAN": 11.5, "HSE06": 11.3, "DD-PBE0": 11.1, "HISS": 10.9, "HSE06, relaxed": 11.2}, "range_in_decades": 0.6}}}, {"hop": "the vacancy moves", "saddles_on_the_way": 1, "film's_change": {"furthest_move": "O by 2.20 Å", "move_over_0.5_Å": "4 O and 1 Zn", "bonds_broken": "2 Ga–O and 1 Zn–O", "bonds_made": "1 Ga–O and 2 Zn–O"}, "saddle": {"its_unstable_mode_moves_most": "O", "moving_O's_metals": "Ga at 1.80 Å (4 O), Zn at 1.83 Å (3 O)", "atoms_within_3.5_Å_of_the_moving_O_xyz": "O 0.00 0.00 0.00; Ga 0.66 1.67 -0.13; Zn 0.48 -1.38 -1.11; Ga 1.30 -0.27 2.16; O 1.97 1.26 1.13; O -0.68 2.77 0.46; O 2.39 -1.74 -0.96; O -1.88 -2.25 1.13; O -0.45 -2.96 -1.44; O 2.58 -1.37 1.64; O 1.54 2.77 -1.32; O -3.12 -0.57 -1.44", "imaginary_wavenumber_cm⁻¹": 151}, "end": {"metals_about_the_emptied_site": "Ga2Zn"}, "end_over_the_start_eV": {"r²SCAN": -1.88, "HSE06": -1.93, "DD-PBE0": -1.97, "HISS": -2.05, "HSE06, relaxed": -1.93}, "barrier_eV": {"r²SCAN": 0.33, "HSE06": 0.35, "DD-PBE0": 0.37, "HISS": 0.39, "HSE06, relaxed": 0.35}, "barrier's_range_across_methods": {"eV": 0.06, "percent_of_their_mean": 17}, "zero-point_change_eV": -0.02, "rates": {"100 °C": {"prefactor_THz": 15.0, "log10_of_the_rate_per_second": {"r²SCAN": 8.7, "HSE06": 8.4, "DD-PBE0": 8.2, "HISS": 7.9, "HSE06, relaxed": 8.5}, "range_in_decades": 0.8}, "250 °C": {"prefactor_THz": 15.0, "log10_of_the_rate_per_second": {"r²SCAN": 10.0, "HSE06": 9.8, "DD-PBE0": 9.6, "HISS": 9.4, "HSE06, relaxed": 9.8}, "range_in_decades": 0.6}, "400 °C": {"prefactor_THz": 15.0, "log10_of_the_rate_per_second": {"r²SCAN": 10.7, "HSE06": 10.5, "DD-PBE0": 10.4, "HISS": 10.2, "HSE06, relaxed": 10.6}, "range_in_decades": 0.4}}}, {"hop": "the vacancy moves", "saddles_on_the_way": 1, "film's_change": {"furthest_move": "O by 2.55 Å", "move_over_0.5_Å": "3 O, 2 Zn and 1 Ga", "bonds_broken": "2 Ga–O and 2 Zn–O", "bonds_made": "2 Ga–O and 3 Zn–O"}, "saddle": {"its_unstable_mode_moves_most": "O", "moving_O's_metals": "Zn at 1.82 Å (3 O), Zn at 1.83 Å (3 O), Zn at 2.00 Å (4 O)", "atoms_within_3.5_Å_of_the_moving_O_xyz": "O 0.00 0.00 0.00; Zn -1.12 1.17 0.84; Zn 1.83 0.04 -0.01; Zn -0.63 -0.95 -1.65; O -1.33 -2.37 -0.55; O -0.27 2.88 0.50; O 1.19 -0.79 -2.56; O 2.32 -1.99 -0.16; Zn 0.95 -1.75 2.57; Ga -0.05 3.02 -1.25; Ga -2.76 -1.75 0.37", "imaginary_wavenumber_cm⁻¹": 45}, "end": {"metals_about_the_emptied_site": "GaZn3"}, "end_over_the_start_eV": {"r²SCAN": -1.14, "HSE06": -1.19, "DD-PBE0": -1.2, "HISS": -1.2, "HSE06, relaxed": -1.19}, "barrier_eV": {"r²SCAN": 0.4, "HSE06": 0.41, "DD-PBE0": 0.41, "HISS": 0.39}, "barrier's_range_across_methods": {"eV": 0.03, "percent_of_their_mean": 7}, "zero-point_change_eV": 0.01, "rates": {"100 °C": {"prefactor_THz": 0.91, "log10_of_the_rate_per_second": {"r²SCAN": 6.6, "HSE06": 6.5, "DD-PBE0": 6.4, "HISS": 6.7}, "range_in_decades": 0.4}, "250 °C": {"prefactor_THz": 0.98, "log10_of_the_rate_per_second": {"r²SCAN": 8.2, "HSE06": 8.1, "DD-PBE0": 8.0, "HISS": 8.3}, "range_in_decades": 0.3}, "400 °C": {"prefactor_THz": 1.0, "log10_of_the_rate_per_second": {"r²SCAN": 9.0, "HSE06": 9.0, "DD-PBE0": 8.9, "HISS": 9.1}, "range_in_decades": 0.2}}, "notes": ["At the saddle, a run in relaxed HSE06 failed."]}]}, {"charge": "0", "start": {"vacant_O_site_in_the_perfect_film": {"its_metals_(and_how_many_O_each_has)": "Ga at 1.90 Å (5 O), Zn at 1.95 Å (4 O), Zn at 1.95 Å (4 O), Zn at 1.98 Å (4 O)", "Bader_charge_e": -1.29, "electron's_potential_energy_over_the_mean_at_O_eV": -0.21}, "trapped_electrons": {"of_the_highest_filled_level": "Zn with 3 O has 14% (and gains 0.41 e), Zn with 3 O has 14% (and gains 0.40 e), Zn with 3 O has 9% (and gains 0.23 e)", "closest_of_those_metals": "Zn–Zn at 2.63 Å, against 2.91 in the perfect film"}}, "search": "14 relaxations at neighbouring places, 17 NEBs and 12 saddles", "ionising": "It can give electrons to the conduction band. In r²SCAN the lowest such way found has its top 1.32 eV over the start. That is only an upper bound, and has no rate, since the band lies well over its true edge at this k-point. That way is lower than any hop that was found at this charge, so in r²SCAN it would probably ionise first.", "hops": [{"hop": "the vacancy moves", "saddles_on_the_way": 1, "film's_change": {"furthest_move": "O by 2.41 Å", "move_over_0.5_Å": "1 O and 2 Zn", "bonds_broken": "1 Ga–O and 1 Zn–O", "bonds_made": "3 Zn–O"}, "saddle": {"its_unstable_mode_moves_most": "O", "moving_O's_metals": "Ga at 1.81 Å (4 O), Zn at 1.88 Å (3 O)", "atoms_within_3.5_Å_of_the_moving_O_xyz": "O 0.00 0.00 0.00; Ga 0.79 1.63 0.01; Zn 0.54 -1.38 -1.15; Ga 0.89 -0.62 2.30; Zn -1.16 1.39 -2.11; O -0.54 2.70 0.71; O 2.34 1.39 1.03; O 2.43 -1.83 -0.68; O -0.42 -3.02 -1.19; O -3.10 -0.80 -1.15; O 1.71 2.73 -1.16; O 2.49 -1.38 1.94; O -1.94 -2.53 1.44", "imaginary_wavenumber_cm⁻¹": 340}, "end": {"trapped_electrons": {"of_the_highest_filled_level": "Ga with 3 O has 27% (and gains 0.81 e), Zn with 3 O has 17% (and gains 0.34 e)", "closest_of_those_metals": "Ga–Zn at 2.54 Å, against 3.28 in the perfect film"}, "metals_about_the_emptied_site": "Ga2Zn"}, "end_over_the_start_eV": {"r²SCAN": -0.75, "HSE06": -0.79, "DD-PBE0": -0.84, "HISS": -0.93, "HSE06, relaxed": -0.78}, "barrier_eV": {"r²SCAN": 1.89, "HSE06": 2.16, "DD-PBE0": 2.33, "HISS": 2.49, "HSE06, relaxed": 2.16}, "barrier's_range_across_methods": {"eV": 0.6, "percent_of_their_mean": 27}, "zero-point_change_eV": -0.05, "rates": {"100 °C": {"prefactor_THz": 500.0, "log10_of_the_rate_per_second": {"HSE06": -14.5, "DD-PBE0": -16.7, "HISS": -18.9, "HSE06, relaxed": -14.5}, "range_in_decades": 4.5}, "250 °C": {"prefactor_THz": 420.0, "log10_of_the_rate_per_second": {"HSE06": -6.2, "DD-PBE0": -7.8, "HISS": -9.4, "HSE06, relaxed": -6.2}, "range_in_decades": 3.2}, "400 °C": {"prefactor_THz": 400.0, "log10_of_the_rate_per_second": {"HSE06": -1.6, "DD-PBE0": -2.8, "HISS": -4.0, "HSE06, relaxed": -1.6}, "range_in_decades": 2.5}}, "notes": ["At the saddle, in r²SCAN, the highest filled level lies over the conduction edge or within 0.3 eV of it, so in a larger cell the band may take its electrons.", "At the saddle, in DD-PBE0 and HISS, two electrons are unpaired, though the structure was found without spin."]}]}], "note_on_the_runs": "A run of rough relaxations has up to four, with the time of all and the steps of the longest.", "run_times": ["rough r²SCAN relaxations of a search, in our DFT code, 8 runs (161 atoms): 130 to 1,053 s each on 4 vCPUs (AMD EPYC, Intel Xeon).", "rough r²SCAN bands, with their saddles and descents, in our DFT code, 31 runs (161 atoms): 260 to 2,914 s each on 4 vCPUs (AMD EPYC, Intel Xeon).", "r²SCAN saddle search and single point, in our DFT code, 5 runs (161 atoms): 225 to 447 s each on 8 vCPUs (AMD EPYC).", "single points in HSE06, DD-PBE0, HISS, with the search for lower states, in our DFT code, 8 runs (161 atoms): 37 to 298 s each on one H100.", "HSE06 saddle search and single point, in our DFT code, 3 runs (161 atoms): 26 to 35 s each on one H100.", "r²SCAN relaxation and single point, in our DFT code, 4 runs (161 atoms): 200 to 450 s each on 8 vCPUs (AMD EPYC, Intel Xeon).", "HSE06 relaxation and single point, in our DFT code, 4 runs (161 atoms): 21 to 35 s each on one H100.", "the whole cell's rough r²SCAN force constants, by finite differences, in our DFT code, 6 runs (161 atoms): 156 to 198 s each on one H100."]}